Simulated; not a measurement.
{"property": "energy of slip along a plane", "host": "MoP", "host_structure": "WC-type", "slip": "slip by [0 0 0 1] on (0 1 -1 0)", "series": ["The slip by [0 0 0 1] on (0 1 -1 0) in WC-type crystals", "Slip in WC-type MoP"], "definition": "It's the generalised stacking-fault energy: the excess over the perfect crystal, for each unit of area, as the crystal above a plane slips on that below. Its highest value is the unstable fault energy, and isn't a dislocation's Peierls barrier. On the straight path the atoms and the cell relax only along the normal. Its second half mirrors its first. On the free path they also relax sideways, at right angles to the vector. No atom relaxes along the vector, and the plane keeps its smallest cell, so a lower route may exist. This slip was chosen for its wide gap and short vector, and needn't be one that the crystal uses.", "method": "r²SCAN, with plane waves and PAW, in a leaning periodic cell of 16 atoms with no vacuum, and one slip plane in its 22 Å. The learned potential PET-MAD mapped 121 shifts, up to 1.1 Å to either side of the straight path, in each of 2 gaps between atomic planes, and chose the gap. Its lowest route gave the free path's starts. The plane waves faded out smoothly about a cutoff of 450 eV, with Gaussian smearing of 0.2 eV, and energies are taken to zero width. It was relaxed on 10×10×1 k-points, and its energy is on 18×17×2 (generalised). The DFT code's search for lower electronic states ran on each final structure, and included magnetic ones. PBEsol, RPBE and LDA repeated the highest points as single points on r²SCAN's structures, at 300, 300 and 300 eV. The structures were scaled by 0.994 for PBEsol, 1.007 for RPBE and 0.989 for LDA, which brings the pure host to that functional's own volume. There is no spin–orbit coupling, and no vibration or temperature. Neighbours are listed out to 2.99 Å, or to 1.22 times the nearest one's distance if that is more.", "known_errors": "The energy of slip hasn't been checked against measurements. Cells half as long again moved six curves' tops by 0.3% on average. A search on a wider grid, with about four times the points, found no lower unbroken path for any of 20 curves drawn at random.", "geometry_r2SCAN": {"vector_in_the_printed_cells_ang": [-3.181, 0.0, 0.0], "its_length_ang": 3.181, "gap_between_the_atomic_planes_ang": 1.868}, "straight_path": {"highest_energy_mJ_per_m2": {"r2SCAN": 1954, "PBEsol": 2132, "RPBE": 1801, "LDA": 2181}, "agreement": "The methods agree on the sign. They span 380, or 19% of their mean size.", "its_share_of_the_vector": 0.5, "steepest_slope_r2SCAN_GPa": 22.14, "curve_r2SCAN": {"share_of_the_vector": [0.083, 0.167, 0.25, 0.333, 0.417, 0.5], "energy_mJ_per_m2": [271, 830, 1356, 1712, 1898, 1954], "restoring_stress_GPa": [18.05, 21.61, 16.85, 9.95, 4.33, 0.0], "expansion_along_the_normal_ang": [0.04, 0.14, 0.25, 0.34, 0.4, 0.42], "shortest_distance_across_the_plane_ang": ["Mo–P 2.34", "Mo–P 2.31", "Mo–P 2.33", "Mo–P 2.36", "Mo–P 2.38", "Mo–P 2.39"]}, "at_the_highest_point_r2SCAN": {"on_the_coarser_mesh_mJ_per_m2": 1946, "nearest_inequivalent_atoms": [{"element": "Mo", "height_ang": -3.88, "neighbours_ang": "4 P at 2.453, 2 P at 2.464", "bader_charge_e": 0.8}, {"element": "P", "height_ang": -2.0, "neighbours_ang": "4 Mo at 2.407, 2 Mo at 2.464", "bader_charge_e": -0.88}, {"element": "Mo", "height_ang": -1.2, "neighbours_ang": "1 P at 2.391, 4 P at 2.407", "bader_charge_e": 0.82}, {"element": "P", "height_ang": 1.2, "neighbours_ang": "1 Mo at 2.391, 4 Mo at 2.472", "bader_charge_e": -0.82}, {"element": "Mo", "height_ang": 2.18, "neighbours_ang": "2 P at 2.428, 4 P at 2.472", "bader_charge_e": 0.88}, {"element": "P", "height_ang": 4.01, "neighbours_ang": "2 Mo at 2.428, 4 Mo at 2.450", "bader_charge_e": -0.8}], "cell_ang": [[3.181, 0.0, 0.0], [0.0, 3.236, 0.0], [-1.59, 0.0, 22.834]], "atoms_ang": ["P 1.590 0.000 0.924", "Mo 0.000 1.618 1.857", "P 1.590 1.618 3.726", "Mo 0.000 0.000 4.652", "P 1.590 0.000 6.532", "Mo 0.000 1.618 7.466", "P 1.590 1.618 9.348", "Mo 0.000 0.000 10.152", "P 0.000 0.000 12.544", "Mo 1.590 1.618 13.524", "P 0.000 1.618 15.359", "Mo 1.590 0.000 16.283", "P 0.000 0.000 18.155", "Mo 1.590 1.618 19.085", "P 0.000 1.618 20.955", "Mo 1.590 0.000 21.889"]}}, "free_path": "It leapt 1.6 Å sideways between two points, past a ridge that wasn't calculated, so it gives no barrier.", "perfect_crystal_r2SCAN": {"space_group": "P-6m2 (187)", "unstrained_cell_to_which_the_indices_refer": {"a_ang": 3.236, "b_ang": 3.236, "c_ang": 3.181, "alpha": 90.0, "beta": 90.0, "gamma": 120.0}, "bulk_modulus_at_fixed_shape_and_sites_GPa": 233, "atoms": [{"element": "P", "neighbours_ang": "6 Mo at 2.453", "bader_charge_e": -0.81}, {"element": "Mo", "neighbours_ang": "6 P at 2.453", "bader_charge_e": 0.81}]}, "run_times": ["r²SCAN relaxation of the perfect crystal, in the DFT code (2 atoms): 26 s on 8 vCPUs (AMD EPYC).", "a search of paths of slip on the learned potential PET-MAD (10 atoms): 58 s on 16 vCPUs (AMD EPYC).", "r²SCAN single points of the perfect crystal, in the DFT code (16 atoms): 113 s on 8 vCPUs (AMD EPYC).", "r²SCAN relaxations and single points along a slip, in the DFT code, 4 runs (16 atoms): 477 to 3,624 s each on 16 vCPUs (AMD EPYC 9755, Intel Xeon).", "PBEsol search for the perfect crystal's volume, in the DFT code (2 atoms): 7 s on 8 vCPUs (Intel Xeon).", "PBEsol single points on r²SCAN's structures, in the DFT code (16 atoms): 101 s on 16 vCPUs (AMD EPYC).", "RPBE search for the perfect crystal's volume, in the DFT code (2 atoms): 7 s on 8 vCPUs (Intel Xeon).", "RPBE single points on r²SCAN's structures, in the DFT code (16 atoms): 162 s on 16 vCPUs (AMD EPYC).", "LDA search for the perfect crystal's volume, in the DFT code (2 atoms): 7 s on 8 vCPUs (Intel Xeon).", "LDA single points on r²SCAN's structures, in the DFT code (16 atoms): 93 s on 16 vCPUs (Intel Xeon)."]}